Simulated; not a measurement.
{"series": "Sb clusters on hydroxylated monoclinic HfO₂(-111), with 2.3 terminal OH and 2.3 bridging OH per nm²", "what_changes": "the number of atoms", "about": "These values are gathered from the members' own records, and the series may have further members that aren't given here. A pair of members is compared in the methods that have both. The methods disagree on it if two put it in opposite orders, each by more than any stated margin, and it's otherwise too close to tell if one is within that margin. Signs are counted likewise. A percentage is null where the mean size is within the margin. Agreement between methods doesn't show that they're right.", "quantities": [{"quantity": "heaped less flat, for the whole cluster (positive if flat is lower), in eV", "methods_and_checks": ["Slab DFT in our DFT code, on the lowest flat and heaped clusters that a search with learned potentials and DFT found. Each semilocal method relaxed those, and any hybrid's or VASP's values are single points. A positive binding is a gain. One that breaks or much stretches a bond of the slab counts as reacted, and is used only where no other was found, or where most clusters react. A cluster is heaped if an atom sits on top of others, or stands over 1.2 Å above one and clearly further from the slab, so an upright one counts. Any other is called flat, and can be tilted, puckered or even three-dimensional. Either may be a saddle. This method missed our own marks against measurements. In r²SCAN+rVV10, dimers' binding on metals had a median error of 47% (0.09 eV; always guessing the measured median gives 34%), too strong in 6 of 14, with the right sign in 10 of 11 changes over 0.1 eV. Lone atoms' binding, nearly all on metals, had a median error of 26% (0.53 eV; always guessing the measured median gives 15%), too strong in 21 of 26, with the right sign in 48 of 62 changes over 0.1 eV. Whether the flat cluster of six is the lower gave the observed wetting in 50 of 59 pairs, and wrongly said 'wets' in 9 and 'does not wet' in 0, while guessing that metals alone are wetted gets 50. No nitride, silica or passivated face was among these. The search can miss a form's lowest cluster, and the slab, its mesh or a sheet's cell can be too small. A search of twice the effort from another seed, on 25 random pairs whose surface mostly stays intact, ended over 0.1 eV lower for 8 of 129 structures and as much higher for 1 (by at most 1.2 eV, or 11% of that one's binding against free atoms). It found 6 forms that the first hadn't, and missed 3. With a denser mesh (and a metal one layer thicker) or a wider sheet, the binding per atom of 12 clusters of four against free atoms moved by at most 0.09 eV (2%). Heaped less flat moved by at most 0.11 eV (10% of its mean size), but for one case whose new search missed the lowest heap, by 2.0 eV."], "members": [{"member": "2 atoms", "r²SCAN+rVV10": 0.55, "PBEsol": 0.46, "rev-vdW-DF2": 0.44, "HSE06+D3(BJ)": 0.64}, {"member": "3 atoms", "r²SCAN+rVV10": 0.04, "PBEsol": 0.04, "rev-vdW-DF2": 0.02}, {"member": "4 atoms", "note": "Its flat form's atoms differ in height by 1.0 Å, so that form isn't a level layer.", "r²SCAN+rVV10": -0.93, "PBEsol": -0.98, "rev-vdW-DF2": -0.9, "HSE06+D3(BJ)": -0.85}, {"member": "5 atoms", "r²SCAN+rVV10": -1.58, "rev-vdW-DF2": -1.62}, {"member": "6 atoms", "r²SCAN+rVV10": -1.6, "rev-vdW-DF2": -1.63, "HSE06+D3(BJ)": -1.44}], "agreement": {"margin": 0.05, "all methods": {"on_each_member's_sign": {"agree": 4, "disagree": 0, "too_close_to_tell": 1}, "on_each_pair's_order": {"agree": 9, "disagree": 0, "too_close_to_tell": 1}}, "rev-vdW-DF2 against r²SCAN+rVV10": {"on_each_member's_sign": {"agree": 4, "disagree": 0, "too_close_to_tell": 1}, "on_each_pair's_order": {"agree": 9, "disagree": 0, "too_close_to_tell": 1}, "mean_difference": -0.034, "mean_absolute_difference_as_percent_of_the_mean_size": 4.9, "mean_absolute_difference_in_changes_between_members_as_percent_of_their_mean_size": 5.1}, "PBEsol against r²SCAN+rVV10": {"on_each_member's_sign": {"agree": 2, "disagree": 0, "too_close_to_tell": 1}, "on_each_pair's_order": {"agree": 3, "disagree": 0}, "mean_difference": -0.0467, "mean_absolute_difference_as_percent_of_the_mean_size": 9.2, "mean_absolute_difference_in_changes_between_members_as_percent_of_their_mean_size": 6.1}, "HSE06+D3(BJ) against r²SCAN+rVV10": {"on_each_member's_sign": {"agree": 3, "disagree": 0}, "on_each_pair's_order": {"agree": 3, "disagree": 0}, "mean_difference": 0.11, "mean_absolute_difference_as_percent_of_the_mean_size": 10.7, "mean_absolute_difference_in_changes_between_members_as_percent_of_their_mean_size": 3.7}}}, {"quantity": "binding of the last atom, against a lone adatom, in eV", "methods_and_checks": ["Slab DFT in our DFT code, on the lowest flat and heaped clusters that a search with learned potentials and DFT found. Each semilocal method relaxed those, and any hybrid's or VASP's values are single points. A positive binding is a gain. One that breaks or much stretches a bond of the slab counts as reacted, and is used only where no other was found, or where most clusters react. A cluster is heaped if an atom sits on top of others, or stands over 1.2 Å above one and clearly further from the slab, so an upright one counts. Any other is called flat, and can be tilted, puckered or even three-dimensional. Either may be a saddle. This method missed our own marks against measurements. In r²SCAN+rVV10, dimers' binding on metals had a median error of 47% (0.09 eV; always guessing the measured median gives 34%), too strong in 6 of 14, with the right sign in 10 of 11 changes over 0.1 eV. Lone atoms' binding, nearly all on metals, had a median error of 26% (0.53 eV; always guessing the measured median gives 15%), too strong in 21 of 26, with the right sign in 48 of 62 changes over 0.1 eV. Whether the flat cluster of six is the lower gave the observed wetting in 50 of 59 pairs, and wrongly said 'wets' in 9 and 'does not wet' in 0, while guessing that metals alone are wetted gets 50. No nitride, silica or passivated face was among these. The search can miss a form's lowest cluster, and the slab, its mesh or a sheet's cell can be too small. A search of twice the effort from another seed, on 25 random pairs whose surface mostly stays intact, ended over 0.1 eV lower for 8 of 129 structures and as much higher for 1 (by at most 1.2 eV, or 11% of that one's binding against free atoms). It found 6 forms that the first hadn't, and missed 3. With a denser mesh (and a metal one layer thicker) or a wider sheet, the binding per atom of 12 clusters of four against free atoms moved by at most 0.09 eV (2%). Heaped less flat moved by at most 0.11 eV (10% of its mean size), but for one case whose new search missed the lowest heap, by 2.0 eV."], "members": [{"member": "2 atoms", "r²SCAN+rVV10": 2.18, "PBEsol": 2.51, "rev-vdW-DF2": 2.28, "HSE06+D3(BJ)": 2.14}, {"member": "3 atoms", "r²SCAN+rVV10": 1.71, "PBEsol": 1.93, "rev-vdW-DF2": 1.72}, {"member": "4 atoms", "note": "Its flat form's atoms differ in height by 1.0 Å, so that form isn't a level layer.", "r²SCAN+rVV10": 2.42, "PBEsol": 2.82, "rev-vdW-DF2": 2.56}, {"member": "5 atoms", "r²SCAN+rVV10": 0.97, "PBEsol": 1.12, "rev-vdW-DF2": 1.0}, {"member": "6 atoms", "r²SCAN+rVV10": 1.97, "PBEsol": 2.43, "rev-vdW-DF2": 2.11}], "agreement": {"margin": 0.05, "all methods": {"on_each_member's_sign": {"agree": 5, "disagree": 0}, "on_each_pair's_order": {"agree": 10, "disagree": 0}}, "PBEsol against r²SCAN+rVV10": {"on_each_member's_sign": {"agree": 5, "disagree": 0}, "on_each_pair's_order": {"agree": 10, "disagree": 0}, "mean_difference": 0.312, "mean_absolute_difference_as_percent_of_the_mean_size": 16.9, "mean_absolute_difference_in_changes_between_members_as_percent_of_their_mean_size": 23.7}, "rev-vdW-DF2 against r²SCAN+rVV10": {"on_each_member's_sign": {"agree": 5, "disagree": 0}, "on_each_pair's_order": {"agree": 10, "disagree": 0}, "mean_difference": 0.084, "mean_absolute_difference_as_percent_of_the_mean_size": 4.5, "mean_absolute_difference_in_changes_between_members_as_percent_of_their_mean_size": 11.0}}}]}